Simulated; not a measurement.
{"property": "nucleation of a metal on a surface: a small cluster, flat against heaped", "metal": "Ir", "atoms": 5, "substrate": "bare wurtzite ZnO(10-10)", "series": ["Ir clusters on bare wurtzite ZnO(10-10), by the number of atoms", "Clusters of 5 atoms on bare wurtzite ZnO(10-10), by the metal", "Clusters of 5 Ir atoms, by the substrate"], "slab": "The slab was cut from the bulk crystal, with 4 bilayers, of which the lowest 2 are held. Its back is bare and relaxed. Its cell has 128 atoms.", "method": "Plane-wave PAW DFT, with a dipole correction, a 2×2 k-mesh shifted off Γ and 0.03 eV of Gaussian smearing, from which the energies are extrapolated to none. r²SCAN+rVV10 (cutoff 570 eV) chose the structures. PBEsol (510 eV) and rev-vdW-DF2 (510 eV) relaxed those again wherever they give a value, with no wider search. All are on r²SCAN+rVV10's lattice. In the DFT code each final energy had a search for lower electronic states with collinear spins, which doesn't try every magnetic order. There is no spin–orbit, zero-point or thermal term, and no vibrations were calculated. The free atom is in each method's lowest state, which needn't be the real atom's.", "search": "The learned potentials PET-MAD-S v1.6.0 and PET-OMat-S v1.0.0 (with D3) and a third one relaxed 490 random, grown and altered starts, and any that split or came within 4.3 Å of its periodic image was dropped. r²SCAN+rVV10 at 450 eV on a 1×1 k-mesh shifted off Γ began to relax 26 of their low structures, and went on with 6, of which 3 had the full settings. A potential also chose some of the relaxations' steps, but every structure here ends on DFT's own forces (at most 0.06 eV/Å, or 0.08 in the other relaxed methods).", "definitions": "A cluster is heaped if an atom sits on top of others, or stands over 1.2 Å above one and clearly further from the slab, so an upright one counts. Any other is called flat, and can be tilted, puckered or even three-dimensional. Either may be a saddle. One under which a bond of the slab has parted counts apart, as reacted. Reactions, alloying and defects weren't searched for. But for their difference, the energies are of the lower of flat and heaped, and a positive binding is a gain.", "known_errors": "This method missed our own marks against measurements. In r²SCAN+rVV10, dimers' binding on metals had a median error of 47% (0.09 eV; always guessing the measured median gives 34%), too strong in 6 of 14, with the right sign in 10 of 11 changes over 0.1 eV. Lone atoms' binding, nearly all on metals, had a median error of 26% (0.53 eV; always guessing the measured median gives 15%), too strong in 21 of 26, with the right sign in 48 of 62 changes over 0.1 eV. Whether the flat cluster of six is the lower gave the observed wetting in 50 of 59 pairs, and wrongly said 'wets' in 9 and 'does not wet' in 0, while guessing that metals alone are wetted gets 50. No nitride, silica or passivated face was among these. A search of twice the effort from another seed, on 25 random pairs of this sort, ended over 0.1 eV lower for 8 of 129 structures and as much higher for 1 (by at most 1.2 eV, or 11% of that one's binding against free atoms). It found 6 forms that the first hadn't, and missed 3. With a denser mesh (and a metal one layer thicker) or a wider sheet, the binding per atom of 12 clusters of four against free atoms moved by at most 0.09 eV (2%). Heaped less flat moved by at most 0.11 eV (10% of its mean size), but for one case whose new search missed the lowest heap, by 2.0 eV.", "doubts": ["Some of these results are doubtful; see the notes after them."], "note": "Its flat form's atoms differ in height by 1.5 Å, so that form isn't a level layer.", "energies_eV": {"heaped less flat, for the whole cluster (positive if flat is lower)": {"r²SCAN+rVV10": 0.27, "PBEsol": 0.31, "rev-vdW-DF2": 0.27}, "binding per atom, against lone adatoms": {"r²SCAN+rVV10": 2.25, "PBEsol": 2.62, "rev-vdW-DF2": 2.36}, "binding of the last atom, against a lone adatom": {"r²SCAN+rVV10": 2.96, "PBEsol": 3.54, "rev-vdW-DF2": 3.14}, "energy per atom over the bulk metal": {"r²SCAN+rVV10": 2.57, "PBEsol": 2.69, "rev-vdW-DF2": 2.48}, "binding per atom, against free atoms": {"r²SCAN+rVV10": 5.01, "PBEsol": 5.69, "rev-vdW-DF2": 5.23}, "binding against two clusters, of 3 and 2 atoms": {"r²SCAN+rVV10": 3.07, "rev-vdW-DF2": 3.61}}, "agreement_on_the_sign": {"heaped less flat, for the whole cluster (positive if flat is lower)": "all 3 methods agree", "binding per atom, against lone adatoms": "all 3 methods agree"}, "reacted_over_the_lowest_intact_in_r²SCAN+rVV10_eV": -0.95, "structures_in_r²SCAN+rVV10": {"surface_cell_ang": [[12.9, 0.0], [0.0, 10.39]], "flat": {"shape": "three-dimensional", "raised_atoms": 0, "distances_between_neighbours_ang": [2.34, 2.34, 2.38, 2.42, 2.43, 2.43], "each_atom's_nearest_in_the_slab_ang": ["O 2.07", "O 2.25, O 2.25, Zn 2.54, Zn 2.54", "O 2.07", "Zn 3.00", "Zn 2.99"], "heights_over_the_clean_slab's_highest_atom_but_H_ang": [1.63, 1.59, 1.63, 3.06, 3.06], "largest_move_of_a_slab_atom_but_H_ang": 0.49, "bader_charge_e": 0.13, "atoms'_Hirshfeld_moments_muB": [0.3, 0.4, 0.3, 1.0, 1.0], "moment_of_the_cell_muB": 3.0, "highest_filled_and_lowest_empty_level_on_the_mesh_from_the_vacuum_eV": [-4.64, -4.47], "binding_within_the_cluster_lifted_off_and_frozen_eV": 17.39, "binding_of_that_frozen_cluster_to_the_slab_eV": 7.65, "distance_to_its_periodic_image_ang": 7.1, "atoms_from_its_middle_ang": ["Ir 1.19 -1.41 -0.56", "Ir 0.00 1.94 -0.60", "Ir -1.19 -1.41 -0.57", "Ir 1.21 0.44 0.87", "Ir -1.22 0.44 0.86"], "nearest_slab_atoms_ang": ["O -1.63 -2.68 -2.15", "O 1.63 -2.68 -2.14", "O 1.47 2.65 -2.15", "O -1.47 2.65 -2.15", "Zn 1.53 0.59 -2.11", "Zn -1.53 0.59 -2.11", "Zn 0.00 -1.88 -3.11", "Zn 0.00 3.20 -3.27", "Zn 3.26 -1.92 -3.03", "Zn -3.26 -1.92 -3.03", "O 0.00 0.03 -3.33"]}, "heaped": {"shape": "three-dimensional", "raised_atoms": 1, "distances_between_neighbours_ang": [2.34, 2.37, 2.4, 2.48, 2.51, 2.53, 2.57], "each_atom's_nearest_in_the_slab_ang": ["O 2.00", "Zn 2.63, Zn 3.01", "O 2.05", "O 2.05", "Zn 3.59"], "heights_over_the_clean_slab's_highest_atom_but_H_ang": [1.39, 2.37, 1.6, 1.57, 3.18], "largest_move_of_a_slab_atom_but_H_ang": 0.54, "bader_charge_e": 0.11, "atoms'_Hirshfeld_moments_muB": [0.3, -0.7, 0.7, -0.7, 1.3], "moment_of_the_cell_muB": 1.0, "highest_filled_and_lowest_empty_level_on_the_mesh_from_the_vacuum_eV": [-4.93, -4.26], "binding_within_the_cluster_lifted_off_and_frozen_eV": 16.74, "binding_of_that_frozen_cluster_to_the_slab_eV": 8.03, "distance_to_its_periodic_image_ang": 7.9, "atoms_from_its_middle_ang": ["Ir 0.00 -0.70 -0.63", "Ir -1.14 1.27 0.35", "Ir 2.55 -0.50 -0.42", "Ir -2.50 -0.50 -0.45", "Ir 1.10 0.44 1.16"], "nearest_slab_atoms_ang": ["O -0.01 -1.90 -2.24", "O 3.26 -1.70 -1.92", "O -3.31 -1.73 -1.89", "Zn 3.10 1.51 -1.88", "Zn -3.12 1.51 -1.91", "Zn -0.06 1.62 -2.02", "Zn -1.68 -0.95 -2.99", "Zn 1.61 -0.93 -2.98", "O -1.61 0.96 -3.14", "O 1.54 0.99 -3.08"]}, "reacted": {"shape": "planar", "distances_between_neighbours_ang": [2.35, 2.38, 2.44, 2.45, 2.52, 2.61, 3.12], "each_atom's_nearest_in_the_slab_ang": ["O 1.84", "Zn 2.53, Zn 2.77", "O 1.82", "Zn 2.50, Zn 2.82", "O 2.03"], "heights_over_the_clean_slab's_highest_atom_but_H_ang": [1.24, 1.92, 1.12, 1.93, 1.54], "slab_bonds_parted": {"O–Zn": 5}, "largest_move_of_a_slab_atom_but_H_ang": 2.31, "bader_charge_e": 0.17, "atoms'_Hirshfeld_moments_muB": [0.0, 0.6, -0.2, 0.1, 0.7], "moment_of_the_cell_muB": 1.0, "highest_filled_and_lowest_empty_level_on_the_mesh_from_the_vacuum_eV": [-5.47, -4.87], "distance_to_its_periodic_image_ang": 6.8, "atoms_from_its_middle_ang": ["Ir -0.47 1.44 -0.31", "Ir -2.03 -0.32 0.37", "Ir 2.04 1.56 -0.43", "Ir 1.08 -0.53 0.39", "Ir -0.62 -2.16 -0.01"], "nearest_slab_atoms_ang": ["O 3.27 2.90 -0.44", "O -0.80 3.24 -0.05", "O -0.53 -3.76 -1.26", "Zn 0.85 2.09 -2.52", "Zn 2.59 -0.64 -1.61", "Zn -0.51 -0.53 -1.94", "Zn -3.62 -0.52 -1.60", "Zn -2.15 2.06 -2.34", "Zn -2.15 -3.14 -2.42", "Zn 4.36 2.12 -2.28", "O -3.73 1.41 -1.54", "Zn 1.12 -3.23 -2.39", "O 1.10 -1.28 -2.74", "O -2.14 -1.21 -2.74", "Zn 2.73 4.56 -1.57", "Zn -0.56 4.64 -1.38", "O 1.01 4.04 -2.47"]}}, "lone_adatom": {"binding_against_the_free_atom_eV": {"r²SCAN+rVV10": 2.76, "PBEsol": 3.07, "rev-vdW-DF2": 2.87}, "in_r²SCAN+rVV10": {"each_atom's_nearest_in_the_slab_ang": ["O 1.88"], "heights_over_the_clean_slab's_highest_atom_but_H_ang": [1.48], "largest_move_of_a_slab_atom_but_H_ang": 0.54, "bader_charge_e": 0.03, "atoms'_Hirshfeld_moments_muB": [0.9], "moment_of_the_cell_muB": 1.0, "highest_filled_and_lowest_empty_level_on_the_mesh_from_the_vacuum_eV": [-5.34, -4.05]}}, "free_atom's_unpaired_electrons": {"r²SCAN+rVV10": 3.0, "PBEsol": 3.0, "rev-vdW-DF2": 3.0, "HSE06+D3(BJ)": 3.0}, "bulk_metal_cohesive_energy_eV": {"r²SCAN+rVV10": 7.58, "PBEsol": 8.38, "rev-vdW-DF2": 7.71}, "clean_slab_in_r²SCAN+rVV10": {"band_edges_from_the_vacuum_on_a_2x2_mesh_through_Gamma_eV": [-5.91, -4.65]}, "other_runs": "Those of the lone adatom, the clean slab and the other references are in this pair's record of two atoms, and each smaller cluster's in its own.", "notes_on_the_results": {"doubts": ["With 5 Ir a learned potential gave a lower structure that came too near its periodic image, such as an endless chain, so a larger cell may hold a lower and longer shape.", "With 1, 2, 3, 4 and 5 Ir a reacted structure lies lower in r²SCAN+rVV10, so the intact ones that the energies use are only metastable."]}, "run_times": ["relaxations with a learned potential, and not DFT, 5 runs (133 atoms): 1 to 27 s each on one shared H100.", "search for a cluster's structures on the learned potential PET-MAD-S v1.6.0 (133 atoms): 555 s on 8 vCPUs (Intel Xeon).", "search for a cluster's structures on the learned potential PET-OMat-S v1.0.0 (133 atoms): 635 s on 8 vCPUs (AMD EPYC).", "r²SCAN+rVV10 points of a first look at a cluster, in the DFT code, 12 runs (133 atoms): 281 to 1,329 s each on 8 vCPUs (AMD EPYC, Intel Xeon).", "r²SCAN+rVV10 points of a first look at a cluster (first steps chosen on PET-MAD-S v1.6.0, corrected to them), in the DFT code, 8 runs (133 atoms): 292 to 819 s each on 8 vCPUs (AMD EPYC, Intel Xeon).", "r²SCAN+rVV10 points of a first look at a cluster (first steps chosen on PET-OMat-S v1.0.0, corrected to them), in the DFT code, 6 runs (133 atoms): 450 to 783 s each on 8 vCPUs (Intel Xeon).", "r²SCAN+rVV10 points that relax a cluster, in the DFT code, 2 runs (133 atoms): 185 to 249 s each on 8 vCPUs (AMD EPYC, Intel Xeon).", "r²SCAN+rVV10 points that relax a cluster (first steps chosen on PET-MAD-S v1.6.0, corrected to them), in the DFT code, 2 runs (133 atoms): 142 to 341 s each on 8 vCPUs (AMD EPYC, Intel Xeon).", "r²SCAN+rVV10 points that relax a cluster (first steps chosen on PET-OMat-S v1.0.0, corrected to them), in the DFT code, 2 runs (133 atoms): 364 to 550 s each on 8 vCPUs (AMD EPYC, Intel Xeon).", "r²SCAN+rVV10 points that relax a cluster, with the search for lower states, in the DFT code, 2 runs (133 atoms): 1,874 to 4,605 s each on 16 vCPUs (AMD EPYC).", "r²SCAN+rVV10 points that relax a cluster, with the search for lower states (first steps chosen on PET-OMat-S v1.0.0, corrected to them), in the DFT code (133 atoms): 902 s on 16 vCPUs (AMD EPYC).", "PBEsol points that relax a cluster, with the search for lower states, in the DFT code, 2 runs (133 atoms): 507 to 733 s each on 16 vCPUs (AMD EPYC, Intel Xeon).", "rev-vdW-DF2 points that relax a cluster, with the search for lower states, in the DFT code, 2 runs (133 atoms): 431 to 701 s each on 16 vCPUs (AMD EPYC).", "r²SCAN+rVV10 single points of a cluster lifted off its slab, with the search for lower states, in the DFT code, 2 runs (5 atoms): 231 to 936 s each on 8 vCPUs (AMD EPYC, Intel Xeon)."]}